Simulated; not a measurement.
{"formula": "Sr5AlI5", "space_group": "C2/m", "property": "orbital make-up of the electronic states", "method": {"name": "r²SCAN+rVV10, with Löwdin's projections of the states", "program": "our DFT code", "known_error": "In our tests on 61 crystals, our DFT code and VASP agreed within 0.05 eV on a centre and 1 point on a share nine times in ten, but another choice of orbitals often changes a share by 10 to 60% of itself, and typically moves a centre by 0.1 eV, or by 0.3 for an early metal's d and 0.7 for a metal's p."}, "notes": ["Our DFT code projects the states on free atoms' orbitals, made orthogonal by Löwdin's method, and our own script averages over energy, so counts and shares are approximate.", "A shell's centre is the mean energy of the middle 80% of its filled states, over all its element's atoms, and its marks are the means around their 10% and 90% points. Its count includes its share of the bonds, so a formally empty shell has one too.", "Energies are from the valence-band top, and states are counted down to −17 eV. A shell may have gaps between its marks, so its centre is a mean and needn't be a level. Weight in a distant band can pull a mark far out, and the centre too.", "The shares of the highest filled and the lowest empty state are means over any states that are degenerate with them. Those within 0.3 eV can differ, since a flatter band nearby can outweigh that state.", "The rest of the states lies in shells that aren't named, such as most elements' outer s, or in no orbital, as between the atoms. Most metals' empty p shells aren't projected on, so their neighbours' counts and shares take in part of that weight.", "The empty d shell of Sr is projected on for the shares, and not for the counts.", "The d shell of Sr is wide enough to take in part of the neighbours' states, so its weight in the filled states can be too high.", "These states are calculated without spin–orbit coupling, which would split I 5p."], "caution": "The crystal's structure or ground state is in some doubt; see the notes after the results.", "values": {"filled_shells": {"Al 3p": {"electrons_per_atom": 4.1, "centre_eV": -0.33, "lower_mark_eV": -0.6, "upper_mark_eV": -0.1}, "I 5p": {"electrons_per_atom": 5.7, "centre_eV": -4.9, "lower_mark_eV": -5.6, "upper_mark_eV": -4.3}}, "shares_within_0.3_eV_of_the_valence_band_top_percent": {"Al 3p": 48, "Sr 4d": 37, "I 5p": 4, "the rest": 11}, "shares_within_0.3_eV_of_the_conduction_band_bottom_percent": {"Sr 4d": 89, "I 5p": 2, "Al 3p": 2, "the rest": 7}, "shares_of_the_highest_filled_state_percent": {"Al 3p": 51, "Sr 4d": 43, "I 5p": 1, "the rest": 5}, "shares_of_the_lowest_empty_state_percent": {"Sr 4d": 91, "I 5p": 1, "the rest": 8}}, "structure": {"cell": {"a": 15.638, "b": 6.604, "c": 9.581, "beta": 108.67}, "sites": [["Sr", "2a", 0, 0, 0], ["Sr", "4i", 0.3537, 0, 0.1558], ["Sr", "4i", 0.3527, 0, 0.6925], ["Al", "2b", 0, 0.5, 0], ["I", "2d", 0, 0.5, 0.5], ["I", "4i", 0.1743, 0, 0.8295], ["I", "4i", 0.1958, 0, 0.3435]], "relaxed_in": "r²SCAN+rVV10", "starting_structure": "a guess, made by putting other elements into another crystal's structure, and relaxing or resizing it with learned potentials"}, "ground_state": {"method": "r²SCAN+rVV10", "program": "our DFT code", "energy_above_hull_meV_per_atom": 16, "magnetic_order": "none"}, "notes_on_the_results": {"notes": ["The remaining notes are on the crystal's structure and ground state.", "In r²SCAN+rVV10, a gap as narrow as this crystal's is often half the real one, or less."]}, "run_times": {"this_property": ["Our DFT code, r²SCAN+rVV10 single point with density of states, 2 runs (11 atoms, 100 k-points, 486-point k-mesh for the density of states): 62 to 87 s each on 16 vCPUs (Intel Xeon).", "Of these, the runs added for the analysis of the shells (methods run: r²SCAN+rVV10) used 17 vCPU-minutes.", "Of these, the runs added for the analysis of the band edges (methods run: r²SCAN+rVV10) used 23 vCPU-minutes.", "A calculation may also rest on runs that weren't added for it."]}}